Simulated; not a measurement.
{"title": "Be (adatom) + In (top layer) → Be (top layer) + In (adatom), on InN(11-20)", "sort": "incorporation of an adatom", "process": "epitaxy on InN from the vapour, or its doping, pretreatment or contamination", "equation": "Be (adatom) + In (top layer) → Be (top layer) + In (adatom)", "surface": "InN(11-20): the unreconstructed a-plane. It is clean.", "series": [{"series": "incorporation of an adatom, as the dopant changes (its sublattice: cation sites; crystal: InN; face: (11-20); cover: none)", "what_changes": "the dopant", "here": "Be"}, {"series": "incorporation of an adatom, as the crystal changes (dopant: Be; its sublattice: cation sites; face: (11-20); cover: none)", "what_changes": "the crystal", "here": "InN"}, {"series": "incorporation of an adatom, as the face changes (dopant: Be; its sublattice: cation sites; crystal: InN; cover: none)", "what_changes": "the face", "here": "(11-20)"}], "method": {"slab": "The slab has 5 atomic layers, and was built at the bulk's r²SCAN+rVV10 lattice constants. Its lowest layer is held, as is the underside's ending of H. The top's reconstruction and cover were chosen, and weren't tested against others. For this record DFT relaxed all but the 32 held atoms of the slab's 97 (BeIn₄₀N₄₀H₁₆), in a periodic cell of 12.25 by 11.41 Å at 90° (1.40 nm²) that is 22.5 Å high.", "dft": "Plane-wave PAW DFT in our DFT code, with a cutoff of 510 eV (around which the plane waves fade out), a 2×2 mesh of k-points shifted from Γ by 0.5 and 0.5 of a step, Gaussian smearing of 0.02 eV and a dipole correction. Structures were converged on r²SCAN+rVV10's own forces, to 0.03 eV/Å unless a doubt says otherwise, by our optimiser, in which a learned potential only chooses the next point. Each energy is then a single point with a search for lower electronic states, magnetic ones included. The values in HSE06-D3(BJ), rev-vdW-DF2, RPBE and ωB97M-V are such single points on r²SCAN+rVV10's structures, and not those methods' own minima or saddles. RPBE has no dispersion term, so can put a state that dispersion binds, as it does a large adsorbed molecule, far too high. The values on a finer k-mesh are single points on the same structures. VASP 6.6.1 repeated r²SCAN+rVV10's single points, with its own PAW datasets and a cutoff of 600 eV.", "search": "Where a state's sites or forms were searched, that was done with the potential PET-MAD (PET-MAD-S 1.6, learned from r²SCAN without spin), with D3(BJ) added. DFT relaxed the lowest few, and its lowest is given, passing over any that were seen to have split or swapped atoms. A lower form may exist."}, "known_errors": ["This sort of energy hasn't been checked against measurements.", "On our structures, mostly of non-metals, VASP's single points repeated 133 of r²SCAN+rVV10's barriers to 0.008 eV on average (1% of their mean size), and 159 reaction energies to 0.012 eV (1%). A finer k-mesh moved such values by under 0.01 eV on average (under 1%), and by 0.17 eV at most.", "Energies are electronic ones, extrapolated to no smearing, with no zero-point, thermal or entropy terms and no spin–orbit coupling. They hold for this slab and coverage, and the slab's size wasn't varied for this case."], "values": [{"quantity": "incorporation energy", "definition": "The change in energy as an adatom of Be and one In atom of the top layer swap roles, which is negative where that is favoured. Each adatom is in the lowest place that was found near the site, other than those in which it enters the lattice, which can be lower. No path between the two was calculated.", "eV": {"r²SCAN+rVV10": -2.24, "HSE06-D3(BJ)": -2.34, "rev-vdW-DF2": -2.39, "RPBE": -2.46, "r²SCAN+rVV10 on a finer k-mesh": -2.23, "r²SCAN+rVV10 in VASP": -2.23}, "agreement": "The slab's 3 methods with dispersion agree on the sign, and span 0.15 eV, or 7% of r²SCAN+rVV10's value. RPBE, without dispersion, has the same sign as r²SCAN+rVV10."}], "states": {"about": "All of these are r²SCAN+rVV10's, unless a key names another method. An atom's number is its place in the cell, and a bonded neighbour is any atom within about 1.3 times the sum of the covalent radii, which at a saddle can be a mere contact. A slab's gap and edges are those of the whole thin slab at its k-points, surface states and underside included, so they aren't the material's own. Those points omit Γ, so they can overstate even the slab's gap, and serve only to compare states. The dipole is the whole cell's, and is positive where its positive end is on top.", "each": [{"state": "Be as an adatom", "formula": "BeIn₄₀N₄₀H₁₆", "forms_relaxed_by_dft": 7, "bonded_neighbours_Å": {"Be97": "N12 1.54, In14 2.51, In30 2.78, In10 3.01", "In10": "N7 2.06, N24 2.10, N12 2.15, Be97 3.01"}, "bader_charges_e": {"Be97": 1.02, "In10": 1.43}, "gap_eV": {"r²SCAN+rVV10": 1.02, "HSE06-D3(BJ)": 1.53}, "band_edges_from_the_vacuum_eV": {"r²SCAN+rVV10": {"highest_filled": -4.95, "lowest_empty": -3.93}, "HSE06-D3(BJ)": {"highest_filled": -5.18, "lowest_empty": -3.65}}, "dipole_e_Å": 0.5, "positions_Å": "N7 5.10 5.10 14.56; In10 7.03 5.76 14.31; N12 7.30 7.88 14.60; In14 11.03 8.63 14.71; N24 8.18 5.05 12.71; In30 8.25 8.62 12.61; Be97 8.64 8.10 15.31"}, {"state": "Be in the top layer, and the In atom that it displaced as an adatom nearby", "formula": "BeIn₄₀N₄₀H₁₆", "forms_relaxed_by_dft": 6, "bonded_neighbours_Å": {"In97": "N7 2.27, N12 2.43, Be10 2.65", "Be10": "N24 1.65, N12 1.66, N7 1.70, In97 2.65"}, "bader_charges_e": {"In97": 0.61, "Be10": 1.71}, "gap_eV": {"r²SCAN+rVV10": 1.36, "HSE06-D3(BJ)": 1.88}, "band_edges_from_the_vacuum_eV": {"r²SCAN+rVV10": {"highest_filled": -5.34, "lowest_empty": -3.98}, "HSE06-D3(BJ)": {"highest_filled": -5.55, "lowest_empty": -3.68}}, "dipole_e_Å": 0.43, "positions_Å": "N7 5.49 5.17 14.33; Be10 6.94 5.84 13.77; N12 7.01 7.42 14.28; N24 8.05 5.11 12.79; In97 6.03 6.33 16.21"}]}, "run_times": ["relaxations with the learned potential PET-MAD and D3(BJ), 2 runs (97 atoms): 97 to 119 s each on 8 vCPUs (Intel Xeon).", "r²SCAN+rVV10 relaxation in our DFT code, with the learned potential PET-MAD choosing the steps, 13 runs (97 atoms): 47 to 287 s each on 16 vCPUs (AMD EPYC, Intel Xeon).", "r²SCAN+rVV10 single point in our DFT code, with a search for lower electronic states, 15 runs (97 atoms): 95 to 712 s each on 16 vCPUs (AMD EPYC, Intel Xeon).", "rev-vdW-DF2 single point in our DFT code, with a search for lower electronic states, 2 runs (97 atoms): 158 to 192 s each on 16 vCPUs (Intel Xeon).", "RPBE single point in our DFT code, with a search for lower electronic states, 2 runs (97 atoms): 155 to 323 s each on 16 vCPUs (AMD EPYC, Intel Xeon).", "HSE06-D3(BJ) single point in our DFT code, with a search for lower electronic states, 2 runs (97 atoms): 478 to 1,033 s each on 16 vCPUs (AMD EPYC).", "ωB97M-V single point in our DFT code, with a search for lower electronic states (97 atoms): 1,807 s on 16 vCPUs (AMD EPYC)."]}